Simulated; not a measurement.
{"formula": "MnTa2Se5", "space_group": "Cmcm", "property": "plasma frequency and Fermi velocity", "method": {"name": "r²SCAN+rVV10", "program": "The DFT code and BoltzTraP2 26.3.1", "known_error": "In our tests on 28 metals, its plasma frequencies missed the measured ones by 13% in the median and were mostly too high, most of all in the magnets Fe and FeSn, at 1.7 and 2.6 times the measured."}, "notes": ["BoltzTraP2 interpolated the bands from 1831 irreducible k-points. The sums over the Fermi surface are at 300 K, without spin–orbit coupling. The plasma frequency is Drude's, unscreened. All electrons are taken to have one mean free path λ, which isn't calculated. Correlations that make electrons heavier are left out.", "These are the figures of the magnetic order that is given, and can change much with that order.", "The remaining notes are on the crystal's structure and ground state.", "Without a U, r²SCAN+rVV10 can turn an insulating sulfide or selenide with moments into a metal, as r²SCAN did GaV₄S₈ in our tests, though most such metals had no gap in HSE06 either.", "r²SCAN+rVV10 can give a metal moments that are too large, or that the real one lacks, and can choose the wrong order."], "values": {"plasma_frequency_eV": 1.9, "rms_fermi_velocity_1e5_m_per_s": 3.46, "resistivity_times_mean_free_path_1e-16_ohm_m2": 52.3, "lowest_plasma_frequency_eV": 0.59, "highest_plasma_frequency_eV": 2.68, "resistivity_times_mean_free_path_along_best_axis_1e-16_ohm_m2": 28.3, "resistivity_times_mean_free_path_along_worst_axis_1e-16_ohm_m2": 305, "spin_polarisation_of_current_percent": -6}, "structure": {"cell": {"a": 3.566, "b": 13.36, "c": 15.554}, "sites": [["Mn", "4c", 0, 0.1763, 0.25], ["Ta", "8f", 0, 0.2835, 0.5894], ["Se", "4c", 0, 0.8015, 0.25], ["Se", "8f", 0, 0.0784, 0.1219], ["Se", "8f", 0, 0.3549, 0.0629]], "relaxed_in": "r²SCAN+rVV10", "starting_structure": "a guess, made by putting other elements into another crystal's structure, and relaxing or resizing it with learned potentials"}, "ground_state": {"method": "r²SCAN+rVV10", "program": "dft", "energy_above_hull_meV_per_atom": 117, "magnetic_order": "ferrimagnetic"}, "notes_on_the_results": {"notes": ["The plasma frequency is 2.68 eV along a, 1.83 along c and 0.59 along b, with a root mean square of 1.90.", "The resistivity times λ is 28.3 × 10⁻¹⁶ Ω m² along a, 53.1 along c and 305 along b, with a harmonic mean of 52.3.", "The mean plasma frequency is 1.30 eV for the majority spin and 1.39 eV for the minority spin, which add in squares. In these sums the two spins have 0.07 and 0.20 states per eV and atom, with root-mean-square velocities of 4.78 and 2.90 × 10⁵ m/s. With one relaxation time, the current's spin polarisation is 6%, in favour of the minority spin."]}, "run_times": {"this_property": ["r²SCAN+rVV10 single point with band energies, 13 runs (16 atoms, 320 k-points, spin-polarised): from 56 s (bands at 350 k-points) to 4.3 min (bands at 320 k-points) on 16 vCPUs, summing to 31 min.", "BoltzTraP2, band interpolation and Boltzmann transport, 5 runs (16 atoms): from 4 s (15 bands, 280 irreducible k-points) to 30 s (15 bands, 1,831 irreducible k-points) on 4 vCPUs (AMD EPYC), summing to 54 s.", "Together these used 8.4 vCPU-hours."]}}